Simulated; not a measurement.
{"reaction": "WOCl4 + BCl3 → W(BCl2O)Cl5", "what": "Addition in the gas: the B–Cl bond of BCl3 adds across W=O, with Cl going to W.", "about": "One reaction of two uncharged molecules in the gas. The first is a precursor for atomic layer or chemical vapour deposition, a fragment of one or the product of its earlier exchanges, and the other a co-reactant, etchant, by-product or radical that it may meet. Such reactions run where doses overlap, and are only analogues of those on a surface. The reaction was listed by rule, so the same pair may react faster in another way, and its molecules may never have been made. Each is taken as a monomer, though some, such as BH3 and many of Al's, dimerise. Formulas show which atoms are joined, and no multiple bonds.", "method": {"program": "PySCF 2.15.1, in Gaussian basis sets with density fitting. Elements beyond Kr have scalar-relativistic core potentials, and lighter ones no relativity.", "search": "The learned potential OrbMol-v2 searched each molecule's shapes, conformers and spins. It sought the path from random guesses with the bonds half made, and by drawing the free molecules together, and followed each saddle down on both sides. Isomers of one complex are taken to interconvert freely.", "structures": "The lowest few forms of each molecule and the lowest path's saddles were relaxed in ωB97X-D3(BJ), in def2-TZVP with def2-SVP on C and H. So were that path's intermediates, and the reactants' complex and the deepest one where the potential binds them by over 34 kJ/mol, in one whole spin. That functional also gave the harmonic vibrations (by finite differences), the dipoles, the Mayer bond orders and the Hirshfeld charges, whose free atoms are spherical, spin-restricted Hartree–Fock ones.", "energies": "Single points on those structures in def2-TZVPD, with no counterpoise correction. ωB97M-V is the main method, and each molecule has the spin that is lowest in it. Open shells are unrestricted, and so is a singlet saddle, pair's complex or molecule with a partly filled d shell, where ωB97X-D3(BJ) finds that lower. Those states were tested for stability only in that functional, from which the others start. The d⁰ molecules of Cr, Ru and Os were tested too, unless a doubt says otherwise, but are taken as open shells only where all four functionals prefer that by 8 kJ/mol or more, since exact exchange favours it. Other singlet molecules are restricted and untested. r²SCAN has no exact exchange, and usually puts barriers too low. Spin–orbit coupling is left out, but for the levels of free O, OH and halogen atoms, which are from separate first-order PBE0 runs in our DFT code.", "CCSD(T)": "On restricted Hartree–Fock orbitals with a frozen core, in def2-TZVPP, plus MP2's change on going to def2-QZVPP. It isn't extrapolated to a complete basis. Transition metals' outer s and p shells, and the d shells of Ga to Br and In to I, are correlated in these valence bases with no counterpoise correction, which overbinds their saddles and complexes (by up to 26 kJ/mol, or 39%, in a few tests in MP2).", "thermal_terms": "Ideal gases at 1 bar, of rigid rotors with unscaled harmonic vibrations, each in one conformer. The entropy of modes under about 100 cm⁻¹ is damped by Grimme's formula. All the methods share these terms.", "rates": "Transition-state theory from the free reactants over each saddle, with Eckart's tunnelling. That is in series with their meeting, as hard spheres 5 Å across, and with the products' parting, by detailed balance with such a meeting (or for a single product, with its falling apart at kT/h). They're forward rates, in the limit of high pressure, with any complex in a steady state. An error of 10 kJ/mol changes one eightfold at 300 °C. The shared entropies' error can be tenfold too, and isn't in the spread."}, "known_errors": ["Against measurements on small molecules, ωB97M-V missed three of our five marks. Its reaction enthalpies are off by 7 kJ/mol on average (8%) in 27 cases with no transition metal, which passed, and by 20 (24%) in 14 with one, which missed. Its 16 rates of abstraction are off threefold on average, which passed. Its 12 other rates are off twentyfold, and their changes between like cases by 106%, which missed. The worst are its only two of transition metals: Ti(NMe2)4 with NH3 is ten million times too slow, for no known reason, and Fe(CO)4 with H2, which changes spin, 20,000 times too fast. Its 20 activation energies are off by 7 kJ/mol (42%), which missed. In that order CCSD(T), which lacks that Ti case, is off by 6%, 16%, elevenfold, eightfold and 21%. Four more cases have no calculated rate. Nearly all the rates are of silanes and germanes, and none is of Mo, W, Ru, Rh or Ir, nor of an exchange between centres, a silylation, an addition to an oxo or a transfer of O.", "In 47 random cases with a rate, most of them small, a separate search from other random starts gave one over ten times higher in 1 (2%), by 300,000 times, and over ten times lower in 2.", "DFT refines only the potential's lowest saddle for a stage, unless that fails. "], "molecules": {"WOCl4": {"spin": "singlet", "charges_e": ["W +0.69"], "dipole_D": 0.46, "symmetry_number": 4}, "BCl3": {"spin": "singlet", "reacting_bonds": ["B–Cl 1.74 Å, order 1.33"], "charges_e": ["B +0.16"], "dipole_D": 0.0, "symmetry_number": 6}, "W(BCl2O)Cl5": {"spin": "singlet", "reacting_bonds": ["W–Cl 2.27 Å, order 1.23", "B–O 1.36 Å, order 1.16"], "charges_e": ["W +0.65", "B +0.22"], "dipole_D": 0.66, "symmetry_number": 1}}, "the_parted_bond_in_the_product": "B–Cl 5.40 Å, order 0.00", "reaction_enthalpy_at_298_K_kJ_mol": {"ωB97M-V": -9.7, "PW6B95-D3(BJ)": -31.2, "PBE0-D3(BJ)": -27.6, "r²SCAN-D4": -36.2, "CCSD(T)": -3.9, "range": "32.3 kJ/mol, 149% of their mean size", "signs": "agree"}, "of_which_zero_point_kJ_mol": 3.9, "reaction_entropy_at_298_K_J_mol_K": -154.8, "ωB97M-V_reaction_free_energy_at_1_bar_kJ_mol": {"100 °C": 49.2, "200 °C": 66.3, "300 °C": 83.3, "400 °C": 100.3}, "paths": [{"whole_spin": "singlet", "tries": 192, "path": "The lowest found. A lower one may exist.", "stages": [{"saddle_between": "the reactants' complex and an intermediate with both the old and the new bonds, by descents in DFT", "imaginary_mode_cm-1": "213i", "enthalpy_over_the_free_reactants_at_298_K_kJ_mol": {"ωB97M-V": 48.8, "PW6B95-D3(BJ)": 44.1, "PBE0-D3(BJ)": 46.5, "r²SCAN-D4": 45.7, "CCSD(T)": 46.7, "range": "4.7 kJ/mol, 10% of their mean size", "signs": "agree"}, "of_which_zero_point_kJ_mol": 0.9, "entropy_at_298_K_J_mol_K": -169.6, "parting": ["B–Cl 1.82 Å, order 1.05"], "forming": ["W–Cl 2.78 Å, order 0.31", "B–O 2.12 Å, order 0.24"], "charge_on_the_first_reactants_atoms_e": -0.04, "structure_Å": "W 0.00 0.00 0.00; Cl 2.08 0.17 -1.06; Cl -1.45 -0.15 -1.66; Cl 0.08 2.28 0.05; Cl 0.49 -2.23 0.10; O -0.96 -0.07 1.41; Cl 1.71 0.18 2.19; B 0.19 0.05 3.19; Cl -0.45 1.52 3.84; Cl -0.17 -1.51 3.87"}, {"saddle_between": "an intermediate with both the old and the new bonds and the product, by descents in DFT", "imaginary_mode_cm-1": "215i", "enthalpy_over_the_free_reactants_at_298_K_kJ_mol": {"ωB97M-V": 13.9, "PW6B95-D3(BJ)": -2.1, "PBE0-D3(BJ)": -1.0, "r²SCAN-D4": -6.1, "CCSD(T)": 16.0, "range": "22.1 kJ/mol, of values near zero", "signs": "differ"}, "of_which_zero_point_kJ_mol": 2.7, "entropy_at_298_K_J_mol_K": -180.2, "parting": ["B–Cl 2.25 Å, order 0.47"], "forming": ["W–Cl 2.45 Å, order 0.73", "B–O 1.44 Å, order 0.92"], "charge_on_the_first_reactants_atoms_e": 0.09, "structure_Å": "W 0.00 0.00 0.00; Cl -1.17 1.64 1.06; Cl 1.41 -0.12 1.74; Cl 1.06 -1.75 -0.98; Cl -1.64 -1.45 0.60; O 0.86 1.20 -1.05; Cl -0.33 3.25 -2.35; B 0.34 1.62 -2.32; Cl -1.42 0.26 -1.98; Cl 1.17 0.97 -3.73"}], "lowest_complexes_found": [{"what": "an intermediate with both the old and the new bonds", "enthalpy_over_the_free_reactants_at_298_K_kJ_mol": {"ωB97M-V": 15.8, "PW6B95-D3(BJ)": 1.1, "PBE0-D3(BJ)": 1.1, "r²SCAN-D4": -1.4, "range": "17.2 kJ/mol, of values near zero", "signs": "too near zero to tell"}, "entropy_at_298_K_J_mol_K": -173.7, "parting": ["B–Cl 2.03 Å, order 0.70"], "forming": ["W–Cl 2.51 Å, order 0.60", "B–O 1.48 Å, order 0.83"], "charge_on_the_first_reactants_atoms_e": 0.12}]}], "rates": {"°C": [100, 200, 300, 400], "log10_rate_constant_cm3_per_molecule_and_s": {"ωB97M-V": [-22.2, -20.7, -19.6, -18.9], "PW6B95-D3(BJ)": [-21.5, -20.1, -19.2, -18.5], "PBE0-D3(BJ)": [-21.9, -20.4, -19.4, -18.7], "r²SCAN-D4": [-21.8, -20.3, -19.4, -18.7], "CCSD(T)": [-21.9, -20.4, -19.5, -18.7], "range": [0.7, 0.6, 0.4, 0.4]}, "ωB97M-V_log10_chance_per_collision": [-12.6, -11.1, -10.1, -9.4], "ωB97M-V_limited_at_300_°C_by": "a saddle", "ωB97M-V_tunnelling_factor_at_the_highest_saddle": [1.0, 1.0, 1.0, 1.0]}, "doubts": ["A single product has to lose its energy in collisions, so at a reactor's low pressure the rate can be far lower, or the product may fall apart in another way."], "run_times": ["search over shapes, conformers and spins, with the learned potential OrbMol-v2, 3 runs (4 to 10 atoms): 11 to 55 s each on 4 vCPUs (AMD EPYC).", "ωB97X-D3(BJ) relaxations and vibrations, and single points in four functionals, in PySCF (6 atoms): 356 s on 8 vCPUs (AMD EPYC).", "ωB97X-D3(BJ) relaxations and vibrations, and single points in four functionals, in PySCF (4 atoms): 66 s on 4 vCPUs (AMD EPYC).", "ωB97X-D3(BJ) relaxations and vibrations, and single points in four functionals, in PySCF (10 atoms): 2,103 s on 16 vCPUs (AMD EPYC).", "search for a reaction's path, with the learned potential OrbMol-v2, 2 runs (10 atoms): 98 to 409 s each on 16 vCPUs (AMD EPYC, Intel Xeon).", "ωB97X-D3(BJ) saddle search and vibrations, and single points in four functionals, in PySCF, 2 runs (10 atoms): 2,770 to 4,123 s each on 16 vCPUs (AMD EPYC).", "ωB97X-D3(BJ) relaxation of a complex, its vibrations, and single points in four functionals, in PySCF (10 atoms): 1,499 s on 16 vCPUs (AMD EPYC).", "CCSD(T) in a triple-zeta basis, and MP2 in that and a quadruple-zeta one, in PySCF, 3 runs (10 atoms): 3,505 to 3,928 s each on 32 vCPUs (AMD EPYC).", "CCSD(T) in a triple-zeta basis, and MP2 in that and a quadruple-zeta one, in PySCF (6 atoms): 892 s on 8 vCPUs (AMD EPYC).", "CCSD(T) in a triple-zeta basis, and MP2 in that and a quadruple-zeta one, in PySCF (4 atoms): 63 s on 4 vCPUs (AMD EPYC)."]}